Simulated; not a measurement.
{"formula": "Ti2PdGe2", "space_group": "C2/m", "property": "plasma frequency and Fermi velocity", "method": {"name": "r²SCAN", "program": "The DFT code and BoltzTraP2 26.3.1", "known_error": "In our tests on 28 metals, its plasma frequencies missed the measured ones by 13% in the median and were mostly too high, most of all in the magnets Fe and FeSn, at 1.7 and 2.6 times the measured."}, "notes": ["BoltzTraP2 interpolated the bands from 1014 irreducible k-points. The sums over the Fermi surface are at 300 K, without spin–orbit coupling. The plasma frequency is Drude's, unscreened. All electrons are taken to have one mean free path λ, which isn't calculated. Correlations that make electrons heavier are left out."], "structure": {"cell": {"a": 10.078, "b": 3.907, "c": 9.188, "beta": 117.81}, "sites": [["Ti", "4i", 0.0114, 0, 0.1842], ["Ti", "4i", 0.1871, 0, 0.5957], ["Pd", "4i", 0.2895, 0, 0.1427], ["Ge", "4i", 0.3662, 0, 0.918], ["Ge", "4i", 0.4599, 0, 0.6112]], "relaxed_in": "r²SCAN", "starting_structure": "a guess, made by putting other elements into a known structure and scaling its cell"}, "values": {"plasma_frequency_eV": 2.04, "rms_fermi_velocity_1e5_m_per_s": 2.2, "resistivity_times_mean_free_path_1e-16_ohm_m2": 28.9, "lowest_plasma_frequency_eV": 1.83, "highest_plasma_frequency_eV": 2.18, "resistivity_times_mean_free_path_along_best_axis_1e-16_ohm_m2": 26.8, "resistivity_times_mean_free_path_along_worst_axis_1e-16_ohm_m2": 34.1}, "ground_state": {"method": "r²SCAN", "program": "dft", "energy_above_hull_meV_per_atom": 108, "magnetic_order": "none"}, "notes_on_the_results": {"notes": ["The plasma frequency is 2.18 eV at 18° from a, 2.10 along b and 1.83 at 18° from the normal to the ab plane, with a root mean square of 2.04. On their own k-mesh, these sums have 0.53 states per eV and atom at the Fermi level.", "The resistivity times λ is 26.8 × 10⁻¹⁶ Ω m² at 4° from [10−1], 27.0 along b and 34.1 at 10° from [101], with a harmonic mean of 28.9."]}, "run_times": {"this_property": ["r²SCAN single point with band energies, 5 runs (10 atoms, 288 k-points): from 11 s (bands at 134 k-points) to 23 s (bands at 1,014 k-points) on 16 vCPUs (AMD EPYC), summing to 83 s.", "BoltzTraP2, band interpolation and Boltzmann transport, 3 runs (10 atoms, 5 bands): from 3 s (134 irreducible k-points) to 8 s (1,014 irreducible k-points) on 4 vCPUs (AMD EPYC), summing to 14 s.", "Together these used 23 vCPU-minutes."]}}